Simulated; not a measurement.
{"property": "nucleation of a metal on a surface: a small cluster, flat against heaped", "metal": "Ru", "atoms": 2, "substrate": "bare TiC(100)", "series": ["Ru clusters on bare TiC(100), by the number of atoms", "Clusters of 2 atoms on bare TiC(100), by the metal", "Clusters of 2 Ru atoms, by the substrate"], "slab": "The slab was cut from the bulk crystal, with 4 atomic layers. The lowest 2 are held at the bulk's places. Its cell has 104 atoms. ", "method": "Plane-wave PAW DFT, with a dipole correction, a 3×3 k-mesh and 0.15 eV of Gaussian smearing, from which the energies are extrapolated to none. r²SCAN+rVV10 (cutoff 450 eV) chose the structures. RPBE (420 eV) and PBEsol (420 eV) relaxed those again wherever they give a value, with no wider search. All are on r²SCAN+rVV10's lattice. In the DFT code each final energy had a search for lower electronic states with collinear spins, which doesn't try every magnetic order. There is no spin–orbit, zero-point or thermal term, and no vibrations were calculated. The free atom is in each method's lowest state, which needn't be the real atom's.", "search": "The learned potentials PET-MAD-S v1.6.0 and PET-OMat-S v1.0.0 (with D3) and a third one relaxed 350 random, grown and altered starts, and any that split or came within 4.3 Å of its periodic image was dropped. r²SCAN+rVV10 at 450 eV on a 2×2 k-mesh shifted off Γ began to relax 10 of their low structures, and went on with 2, of which 2 had the full settings. A potential also chose some of the relaxations' steps, but every structure here ends on DFT's own forces (at most 0.06 eV/Å, or 0.08 in the other relaxed methods).", "definitions": "A cluster is heaped if an atom sits on top of others, or stands over 1.2 Å above one and clearly further from the slab, so an upright one counts. Any other is called flat, and can be tilted, puckered or even three-dimensional. Either may be a saddle. One under which a bond of the slab has parted counts apart, as reacted. Reactions, alloying and defects weren't searched for. But for their difference, the energies are of the lower of flat and heaped, and a positive binding is a gain.", "known_errors": "This method missed our own marks against measurements. In r²SCAN+rVV10, dimers' binding on metals had a median error of 47% (0.09 eV; always guessing the measured median gives 34%), too strong in 6 of 14, with the right sign in 10 of 11 changes over 0.1 eV. Lone atoms' binding, nearly all on metals, had a median error of 26% (0.53 eV; always guessing the measured median gives 15%), too strong in 21 of 26, with the right sign in 48 of 62 changes over 0.1 eV. Whether the flat cluster of six is the lower gave the observed wetting in 50 of 59 pairs, and wrongly said 'wets' in 9 and 'does not wet' in 0, while guessing that metals alone are wetted gets 50. No nitride, silica or passivated face was among these. A search of twice the effort from another seed, on 25 random pairs of this sort, ended over 0.1 eV lower for 8 of 129 structures and as much higher for 1 (by at most 1.2 eV, or 11% of that one's binding against free atoms). It found 6 forms that the first hadn't, and missed 3. With a denser mesh (and a metal one layer thicker) or a wider sheet, the binding per atom of 12 clusters of four against free atoms moved by at most 0.09 eV (2%). Heaped less flat moved by at most 0.11 eV (10% of its mean size), but for one case whose new search missed the lowest heap, by 2.0 eV.", "energies_eV": {"heaped less flat, for the whole cluster (positive if flat is lower)": {"r²SCAN+rVV10": 3.02, "PBEsol": 3.6}, "binding per atom, against lone adatoms": {"r²SCAN+rVV10": 0.39, "PBEsol": 0.58}, "binding of the last atom, against a lone adatom": {"r²SCAN+rVV10": 0.78, "PBEsol": 1.16}, "energy per atom over the bulk metal": {"r²SCAN+rVV10": 1.99, "PBEsol": 1.92}, "binding per atom, against free atoms": {"r²SCAN+rVV10": 4.69, "PBEsol": 5.84}}, "agreement_on_the_sign": {"heaped less flat, for the whole cluster (positive if flat is lower)": "all 2 methods agree", "binding per atom, against lone adatoms": "all 2 methods agree"}, "changes_of_form": ["In RPBE the flat cluster reacted with the surface."], "structures_in_r²SCAN+rVV10": {"surface_cell_ang": [[11.02, 0.0], [0.0, 11.02]], "flat": {"shape": "a line", "raised_atoms": 0, "distances_between_neighbours_ang": [2.6], "each_atom's_nearest_in_the_slab_ang": ["C 1.96, C 1.98", "C 1.96, C 1.98"], "heights_over_the_clean_slab's_highest_atom_but_H_ang": [1.68, 1.68], "largest_move_of_a_slab_atom_but_H_ang": 0.8, "bader_charge_e": 0.14, "atoms'_Hirshfeld_moments_muB": [-0.4, 0.5], "moment_of_the_cell_muB": 0.1, "work_function_eV": 3.96, "binding_within_the_cluster_lifted_off_and_frozen_eV": 2.13, "binding_of_that_frozen_cluster_to_the_slab_eV": 7.24, "distance_to_its_periodic_image_ang": 8.5, "atoms_from_its_middle_ang": ["Ru -0.25 1.27 0.00", "Ru 0.25 -1.27 0.00"], "nearest_slab_atoms_ang": ["C -1.14 -0.23 -0.89", "C 0.47 2.29 -1.54", "C 1.32 -1.93 -1.54", "Ti -0.93 -2.50 -1.76", "Ti -1.81 1.96 -1.76", "Ti 1.08 0.22 -1.82"]}, "heaped": {"shape": "a line", "raised_atoms": 1, "distances_between_neighbours_ang": [2.24], "each_atom's_nearest_in_the_slab_ang": ["C 3.90", "C 2.02, C 2.02"], "heights_over_the_clean_slab's_highest_atom_but_H_ang": [3.83, 1.59], "largest_move_of_a_slab_atom_but_H_ang": 0.22, "bader_charge_e": 0.14, "atoms'_Hirshfeld_moments_muB": [2.7, -0.4], "moment_of_the_cell_muB": 2.2, "work_function_eV": 4.09, "binding_within_the_cluster_lifted_off_and_frozen_eV": 2.83, "binding_of_that_frozen_cluster_to_the_slab_eV": 3.52, "distance_to_its_periodic_image_ang": 11.0, "atoms_from_its_middle_ang": ["Ru 0.01 0.00 1.12", "Ru -0.01 0.00 -1.12"], "nearest_slab_atoms_ang": ["C 1.23 -0.82 -2.49", "C -1.24 0.81 -2.49", "Ti 0.95 1.43 -2.85", "Ti -0.97 -1.44 -2.85"]}}, "lone_adatom": {"binding_against_the_free_atom_eV": {"r²SCAN+rVV10": 4.3, "RPBE": 3.76, "PBEsol": 5.26}, "in_r²SCAN+rVV10": {"each_atom's_nearest_in_the_slab_ang": ["C 2.00, C 2.00"], "heights_over_the_clean_slab's_highest_atom_but_H_ang": [1.58], "largest_move_of_a_slab_atom_but_H_ang": 0.24, "bader_charge_e": 0.16, "atoms'_Hirshfeld_moments_muB": [1.3], "moment_of_the_cell_muB": 1.8, "work_function_eV": 4.06}}, "free_atom's_unpaired_electrons": {"r²SCAN+rVV10": 4.0, "RPBE": 4.0, "PBEsol": 4.0}, "bulk_metal_cohesive_energy_eV": {"r²SCAN+rVV10": 6.67, "RPBE": 5.98, "PBEsol": 7.77}, "clean_slab_in_r²SCAN+rVV10": {"work_function_eV": 4.5}, "run_times": ["relaxations with a learned potential, and not DFT, 5 runs (105 to 106 atoms): 1 to 12 s each on one shared H100.", "search for a cluster's structures on the learned potential PET-MAD-S v1.6.0, 2 runs (105 to 106 atoms): 362 to 510 s each on 8 vCPUs (AMD EPYC).", "search for a cluster's structures on the learned potential PET-OMat-S v1.0.0, 2 runs (105 to 106 atoms): 358 to 461 s each on 8 vCPUs (AMD EPYC).", "r²SCAN+rVV10 points of a first look at a cluster, in the DFT code, 6 runs (105 to 106 atoms): 79 to 369 s each on 16 vCPUs (AMD EPYC, Intel Xeon).", "r²SCAN+rVV10 points of a first look at a cluster (first steps chosen on PET-MAD-S v1.6.0, corrected to them), in the DFT code, 6 runs (105 to 106 atoms): 102 to 273 s each on 16 vCPUs (AMD EPYC, Intel Xeon).", "r²SCAN+rVV10 points of a first look at a cluster (first steps chosen on PET-OMat-S v1.0.0, corrected to them), in the DFT code, 4 runs (105 to 106 atoms): 108 to 309 s each on 16 vCPUs (AMD EPYC, Intel Xeon).", "r²SCAN+rVV10 points that relax a cluster, with the search for lower states (first steps chosen on PET-MAD-S v1.6.0, corrected to them), in the DFT code, 2 runs (105 to 106 atoms): 361 to 538 s each on 32 vCPUs (AMD EPYC).", "r²SCAN+rVV10 points that relax a cluster, with the search for lower states, in the DFT code (106 atoms): 659 s on 32 vCPUs (AMD EPYC).", "RPBE points that relax a cluster, with the search for lower states (first steps chosen on PET-MAD-S v1.6.0, corrected to them), in the DFT code, 2 runs (105 to 106 atoms): 223 to 327 s each on 32 vCPUs (AMD EPYC, Intel Xeon).", "PBEsol points that relax a cluster, with the search for lower states (first steps chosen on PET-MAD-S v1.6.0, corrected to them), in the DFT code, 2 runs (105 to 106 atoms): 233 to 243 s each on 32 vCPUs (AMD EPYC).", "r²SCAN+rVV10 single points of a cluster lifted off its slab, with the search for lower states, in the DFT code, 2 runs (2 atoms): 63 to 68 s each on 8 vCPUs (AMD EPYC).", "RPBE points that relax a cluster, with the search for lower states, in the DFT code (106 atoms): 289 s on 32 vCPUs (AMD EPYC).", "PBEsol points that relax a cluster, with the search for lower states, in the DFT code (106 atoms): 205 s on 32 vCPUs (AMD EPYC).", "r²SCAN+rVV10 relaxation of a clean slab (104 atoms): 403 s on 16 vCPUs (AMD EPYC).", "test of whether clusters break a slab's bonds, on the learned potential PET-MAD-S v1.6.0 (108 atoms): 236 s on 4 vCPUs (AMD EPYC).", "test of whether clusters break a slab's bonds, on the learned potential PET-OMat-S v1.0.0 (108 atoms): 133 s on 4 vCPUs (AMD EPYC).", "drawing of a cluster's random starts, 14 runs (105 to 110 atoms): 2 to 3 s each on 4 vCPUs (AMD EPYC).", "RPBE relaxation of a clean slab, 2 runs (104 atoms): 24 to 392 s each on 16 vCPUs (AMD EPYC).", "PBEsol relaxation of a clean slab, 2 runs (104 atoms): 23 to 453 s each on 16 vCPUs (AMD EPYC).", "r²SCAN+rVV10 single point of a clean slab, with the search for lower states, in the DFT code (104 atoms): 398 s on 16 vCPUs (AMD EPYC).", "r²SCAN+rVV10 states of a free atom in the DFT code (1 atoms): 40 s on 8 vCPUs (AMD EPYC).", "r²SCAN+rVV10 relaxation of a bulk metal in the DFT code (2 atoms): 12 s on 8 vCPUs (AMD EPYC).", "RPBE single point of a clean slab, with the search for lower states, in the DFT code (104 atoms): 231 s on 16 vCPUs (AMD EPYC).", "RPBE states of a free atom in the DFT code (1 atoms): 16 s on 8 vCPUs (AMD EPYC).", "RPBE relaxation of a bulk metal in the DFT code (2 atoms): 8 s on 8 vCPUs (AMD EPYC).", "PBEsol single point of a clean slab, with the search for lower states, in the DFT code (104 atoms): 243 s on 16 vCPUs (AMD EPYC).", "PBEsol states of a free atom in the DFT code (1 atoms): 14 s on 8 vCPUs (AMD EPYC).", "PBEsol relaxation of a bulk metal in the DFT code (2 atoms): 8 s on 8 vCPUs (AMD EPYC)."]}